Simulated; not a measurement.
{"series": "Wet etching by HF₂⁻, with 6 further water molecules: M(OH)₃–OM(OH)₃", "what_changes": "the element M", "about": "These values are gathered from the members' own records, and the series may have further members that aren't given here. A pair of members is compared in the methods that have both. The methods disagree on it if two put it in opposite orders, each by more than any stated margin, and it's otherwise too close to tell if one is within that margin. Signs are counted likewise. A percentage is null where the mean size is within the margin. Agreement between methods doesn't show that they're right.", "quantities": [{"quantity": "the free-energy barrier at 25 °C, in kJ/mol, as the largest rise from the separate reactants, their complex or an intermediate", "methods_and_checks": ["Each cluster is a free molecule, whose name gives the bond that breaks after a dash, or as atoms 1 and 2 of its SMILES, and one step's rate isn't a film's etch rate. The functionals' values are def2-TZVPD single points by PySCF 2.15.1, in SMD water unless another continuum is named, on B3LYP-D4's structures, which a learned potential proposed, and with B3LYP-D4's vibrations. Any CCSD(T) is Psi4 1.11's DLPNO, with MP2's correction to the basis limit and ωB97M-V's solvation. The separate reactants are the cluster alone, and the etchant with its waters, each at 1 mol/L but for water, which is pure. Every method's barrier is along the path whose top is the lowest found by ωB97M-V, though it may start from a minimum beside that path, and every method's highest free energy is on that same path, which needn't be the lowest by the other methods. These calculations missed their check against measurements. ωB97M-V's barriers are 13 kJ/mol (17%) off on average for molecules in water, and order 49 of 53 clearly different pairs rightly, but its differences are about as far off as the measured ones are large. Against films' etch rates it's 27 kJ/mol (30%) off for Si, Ge and their compounds, and 44 (54%) too low for metals' oxides. It orders only 24 of 35 clear pairs of films rightly, and wrongly makes nitride faster than silica in dilute HF, and Ge slower than Si in H₂O₂.", {"for": ["Sn(OH)₃–OSn(OH)₃", "Ti(OH)₃–OTi(OH)₃", "Zr(OH)₃–OZr(OH)₃", "Hf(OH)₃–OHf(OH)₃"], "about": "A metal starts with at most four neighbours here, fewer than it has in many solids, and so may react far more easily than its film. Its levels include its uptake of water, which is taken to be fast, so they aren't like for like with a nonmetal's. It can take up only the case's own few waters, which it shares with any second metal, so it may still have too few."}], "members": [{"member": "Si(OH)₃–OSi(OH)₃", "note": "Associative.", "ωB97M-V": 45.0, "PBE0-D3(BJ)": 51.5, "r²SCAN-D4": 46.8, "LC-ωPBE-D3(BJ)": 48.4}, {"member": "Ge(OH)₃–OGe(OH)₃", "note": "Associative. Its record lists a doubt.", "ωB97M-V": 21.9, "PBE0-D3(BJ)": 15.9, "r²SCAN-D4": 13.7, "LC-ωPBE-D3(BJ)": 19.7}, {"member": "Sn(OH)₃–OSn(OH)₃", "note": "Binding first.", "ωB97M-V": 60.1, "PBE0-D3(BJ)": 55.9, "r²SCAN-D4": 53.6, "LC-ωPBE-D3(BJ)": 58.9}, {"member": "Ti(OH)₃–OTi(OH)₃", "note": "Binding first. Its record lists a doubt.", "ωB97M-V": 33.1, "PBE0-D3(BJ)": 38.3, "r²SCAN-D4": 37.4, "LC-ωPBE-D3(BJ)": 29.0}, {"member": "Zr(OH)₃–OZr(OH)₃", "note": "Binding first.", "ωB97M-V": 60.3, "PBE0-D3(BJ)": 56.3, "r²SCAN-D4": 51.9, "LC-ωPBE-D3(BJ)": 59.6}, {"member": "Hf(OH)₃–OHf(OH)₃", "note": "Binding first.", "ωB97M-V": 55.8, "PBE0-D3(BJ)": 58.6, "r²SCAN-D4": 52.2, "LC-ωPBE-D3(BJ)": 57.5}]}, {"quantity": "the path's highest free energy above the separate reactants at 25 °C, in kJ/mol", "methods_and_checks": ["Each cluster is a free molecule, whose name gives the bond that breaks after a dash, or as atoms 1 and 2 of its SMILES, and one step's rate isn't a film's etch rate. The functionals' values are def2-TZVPD single points by PySCF 2.15.1, in SMD water unless another continuum is named, on B3LYP-D4's structures, which a learned potential proposed, and with B3LYP-D4's vibrations. Any CCSD(T) is Psi4 1.11's DLPNO, with MP2's correction to the basis limit and ωB97M-V's solvation. The separate reactants are the cluster alone, and the etchant with its waters, each at 1 mol/L but for water, which is pure. Every method's barrier is along the path whose top is the lowest found by ωB97M-V, though it may start from a minimum beside that path, and every method's highest free energy is on that same path, which needn't be the lowest by the other methods. These calculations missed their check against measurements. ωB97M-V's barriers are 13 kJ/mol (17%) off on average for molecules in water, and order 49 of 53 clearly different pairs rightly, but its differences are about as far off as the measured ones are large. Against films' etch rates it's 27 kJ/mol (30%) off for Si, Ge and their compounds, and 44 (54%) too low for metals' oxides. It orders only 24 of 35 clear pairs of films rightly, and wrongly makes nitride faster than silica in dilute HF, and Ge slower than Si in H₂O₂.", {"for": ["Sn(OH)₃–OSn(OH)₃", "Ti(OH)₃–OTi(OH)₃", "Zr(OH)₃–OZr(OH)₃", "Hf(OH)₃–OHf(OH)₃"], "about": "A metal starts with at most four neighbours here, fewer than it has in many solids, and so may react far more easily than its film. Its levels include its uptake of water, which is taken to be fast, so they aren't like for like with a nonmetal's. It can take up only the case's own few waters, which it shares with any second metal, so it may still have too few."}], "members": [{"member": "Si(OH)₃–OSi(OH)₃", "ωB97M-V": 45.0, "PBE0-D3(BJ)": 41.0, "r²SCAN-D4": 33.5, "LC-ωPBE-D3(BJ)": 45.9}, {"member": "Ge(OH)₃–OGe(OH)₃", "ωB97M-V": 21.9, "PBE0-D3(BJ)": 15.5, "r²SCAN-D4": 8.6, "LC-ωPBE-D3(BJ)": 19.7}, {"member": "Sn(OH)₃–OSn(OH)₃", "ωB97M-V": -72.1, "PBE0-D3(BJ)": -60.6, "r²SCAN-D4": -84.8, "LC-ωPBE-D3(BJ)": -73.4}, {"member": "Ti(OH)₃–OTi(OH)₃", "ωB97M-V": -4.6, "PBE0-D3(BJ)": 7.6, "r²SCAN-D4": -12.0, "LC-ωPBE-D3(BJ)": -2.4}, {"member": "Zr(OH)₃–OZr(OH)₃", "ωB97M-V": -76.7, "PBE0-D3(BJ)": -38.5, "r²SCAN-D4": -67.3, "LC-ωPBE-D3(BJ)": -71.1}, {"member": "Hf(OH)₃–OHf(OH)₃", "ωB97M-V": -100.2, "PBE0-D3(BJ)": -66.4, "r²SCAN-D4": -93.7, "LC-ωPBE-D3(BJ)": -96.6}]}]}